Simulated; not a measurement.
{"material": "4H SiC(11-20) on Pna2₁ CdP₂(100)", "family": "junctions of semiconductors and insulators", "design": {"substrate": "CdP2", "film": "SiC 4H", "fit": 1}, "method": "One abrupt interface between two stoichiometric slabs in vacuum, at 0 K, with the film strained to the substrate. Indices are on the axes of each space group's standard setting. Each crystal was relaxed beforehand in r²SCAN+rVV10 in VASP. The learned potential PET-MAD ranked its faces and endings, and with D3 chose the arrangement, and but for magnetic metals and some other magnets set the film's thinning and inner displacements and each slab's far face, which DFT holds as they are. r²SCAN+rVV10 in our DFT code (PAW, 480 eV, dipole correction) relaxed up to 6 Å on each side of the interface, and the same atoms of each slab alone, for up to three pairs of endings. The values are those of the pair with the highest work of separation less the cost of its two cuts, which is the potential's less what the bare slabs gain in DFT. Band edges are those of the unstrained bulk crystals in HSE06, plus any spin–orbit shift from r²SCAN in VASP, lined up by the atoms' potentials in each slab's middle, and followed to the interface along any field there.", "check_against_measurements": {"summary": "The valence offsets were compared with published measurements on 103 pairs, whatever face was measured, and the conduction offsets on 40, many of them derived from measured gaps. They were 0.91 and 0.93 eV off (root mean square). Half of the valence offsets were within 0.38 eV, but 19 missed by over 1 eV, and the worst by 3.9 eV. Sorted afterwards, those with a face that is said to be made neutral by a partly filled plane, or with a warning of a field, did no better than predicting no change, and those with a gap of over 6 eV were about 1.2 eV off. The work and the dipole are unchecked. About a fifth of the library was added after this comparison: most of its magnets, ordered alloys and semimetals, every crystal of over 24 atoms, and those with Pr, Nd or a noble gas.", "properties": {"valence offset": {"bar": "missed, with a mean error in a change of 0.92 eV, against a bar of 0.35 and 1.76 for predicting no change", "least_change_taken_as_resolved": "0.95 eV"}, "conduction offset": {"bar": "missed, with a mean error in a change of 0.70 eV, against a bar of 0.35 and 1.42 for predicting no change", "least_change_taken_as_resolved": "0.95 eV"}}}, "warnings": ["Nothing tests how far the two crystals would react in time, or whether this interface could be grown. Other faces, endings or oxygen contents can give very different values."], "substrate": {"formula": "CdP2", "space_group": "Pna2_1", "lattice_lengths_A": [9.919, 5.402, 5.17], "face": "(100)", "cells_in_the_ending": 1, "outer_planes_before_relaxing": "Cd, P at 0.3 Å, P₂ at 1.5 Å, P at 2.7 Å", "on_the_relaxed_bare_face": "each element's outermost atom lies at a depth of 0.0 Å for P and 0.3 Å for Cd", "hse06_gap_eV": 2.12, "r2scan_rvv10_gap_without_spin_orbit_coupling_eV": 1.6, "spin_orbit_coupling_included": true, "bare_ionisation_energy_eV": 5.06, "bare_electron_affinity_eV": 2.94}, "film": {"formula": "SiC", "space_group": "P6_3mc (4H)", "lattice_lengths_A": [3.074, 3.074, 10.063], "face": "(11-20)", "cells_in_the_ending": 1, "outer_planes_before_relaxing": "Si₄C₄, Si₄C₄ at 1.5 Å", "on_the_relaxed_bare_face": "each element's outermost atom lies at a depth of 0.0 Å for C and 0.2 Å for Si", "note": "The lattice lengths are the unstrained crystal's, and the bare levels the strained film's.", "hse06_gap_eV": 3.14, "r2scan_rvv10_gap_without_spin_orbit_coupling_eV": 2.57, "spin_orbit_coupling_included": false, "bare_ionisation_energy_eV": 6.73, "bare_electron_affinity_eV": 3.59}, "fit": "1 cell of SiC(11-20) on 2 of CdP₂(100), with [1-100] along [010], in 55.9 Å² and 144 atoms; the film is strained by +2.8% and +1.5% in the plane and −0.5% along its normal", "values": {"valence_offset_eV": -0.7, "conduction_offset_eV": 0.32, "work_of_separation_J_per_m2": 1.17, "shortest_distance_across_A": 2.33, "interface_dipole_eV": 0.97, "alignment": "straddling (type I), with the lower conduction edge in CdP₂ and the higher valence edge in CdP₂"}, "standard_errors": {}, "definitions": {"valence_offset_eV": "The film's valence edge less the substrate's.", "conduction_offset_eV": "The film's conduction edge less the substrate's.", "work_of_separation_J_per_m2": "The energy to part the interface into two relaxed slabs, with the film still strained.", "shortest_distance_across_A": "The shortest distance between an atom of the substrate and one of the film.", "interface_dipole_eV": "How far joining raises the film's levels against the substrate's, from where a common vacuum level puts them."}, "search": ["the learned potential PET-MAD, with D3's dispersion, relaxed 32 placings, and has a work of separation of 1.16 J/m² for this one", "CdP₂ ends, before relaxing and in one cell of its face, in Cd, P at 0.3 Å, P₂ at 1.5 Å, P at 2.7 Å", "SiC ends, before relaxing and in one cell of its face, in Si₄C₄, Si₄C₄ at 1.5 Å"], "other_endings": [], "bonding": "shortest distance across 2.33 Å (Si–P, the film's atom first); contacts within 1.17 times their covalent radii and 0.7 Å of both atoms' shortest: Si–P 3.6 per nm² at 2.33–2.40 Å, C–Cd 3.6 per nm² at 2.47–2.54 Å, Si–Cd 3.6 per nm² at 2.62–2.79 Å", "structure": {"cell_A": [[0.0, 5.402, 0.0], [-10.34, 0.0, 0.0], [0.0, 0.0, 50.4]], "symbols": "Cd P P P P Cd Cd P P P P Cd Cd P P P P Cd Cd P P P P Cd Cd P P P P Cd Cd P P P P Cd Cd P P P P Cd Cd P P P P Cd Si Si Si Si C C C C Si Si Si Si C C C C Si Si Si Si C C C C Si Si Si Si C C C C Si Si Si Si C C C C Si Si Si Si C C C C Si Si Si Si C C C C Si Si Si Si C C C C Si Si Si Si C C C C Si Si Si Si C C C C Si Si Si Si C C C C Si Si Si Si C C C C", "substrate_atoms": 48, "positions_from_the_learned_potential_A": [[-2.38, 0.64, 7.3], [-0.65, 2.5, 7.01], [-1.76, 3.84, 8.3], [-4.46, 1.5, 8.46], [-3.38, 3.02, 9.56], [-5.16, 4.85, 9.9], [-2.58, 2.16, 11.8], [-0.79, 0.32, 12.13], [-1.81, 4.18, 13.25], [-4.4, 1.23, 13.38], [-3.38, 5.08, 14.5], [-5.17, 3.24, 14.84], [-2.58, 0.54, 16.75], [-0.79, 2.38, 17.09], [-1.81, 3.93, 18.21], [-4.4, 1.48, 18.34], [-3.38, 3.02, 19.46], [-5.17, 4.86, 19.8], [-2.43, 2.19, 21.63], [-0.7, 0.34, 22.05], [-1.81, 4.22, 23.13], [-4.37, 1.23, 23.0], [-3.43, 5.19, 24.24], [-4.87, 3.08, 24.52], [-7.55, 0.64, 7.3], [-5.82, 2.5, 7.01], [-6.93, 3.84, 8.3], [-9.63, 1.5, 8.46], [-8.55, 3.02, 9.56], [-10.33, 4.85, 9.9], [-7.75, 2.16, 11.8], [-5.96, 0.32, 12.13], [-6.98, 4.18, 13.25], [-9.57, 1.23, 13.38], [-8.55, 5.08, 14.5], [-10.34, 3.24, 14.84], [-7.75, 0.54, 16.75], [-5.96, 2.38, 17.09], [-6.98, 3.93, 18.21], [-9.57, 1.48, 18.34], [-8.55, 3.02, 19.46], [-10.34, 4.86, 19.8], [-7.84, 2.18, 21.78], [-6.1, 0.27, 22.0], [-6.93, 4.11, 23.24], [-9.59, 1.24, 23.43], [-8.63, 4.93, 24.37], [-0.21, 3.39, 24.97], [-8.1, 2.73, 43.16], [-2.93, 2.4, 43.16], [-5.53, 1.0, 43.13], [-0.37, 4.14, 43.13], [-6.35, 2.55, 43.39], [-1.19, 2.59, 43.38], [-3.78, 0.85, 43.31], [-8.95, 4.28, 43.3], [-8.23, 5.27, 41.92], [-3.06, 5.27, 41.92], [-5.65, 3.49, 41.95], [-0.48, 1.65, 41.94], [-6.32, 5.26, 41.91], [-1.15, 5.29, 41.91], [-3.73, 3.51, 41.91], [-8.9, 1.63, 41.91], [-8.22, 2.56, 40.34], [-3.05, 2.57, 40.34], [-5.63, 0.78, 40.33], [-0.46, 4.36, 40.33], [-6.29, 2.57, 40.37], [-1.12, 2.57, 40.36], [-3.7, 0.78, 40.35], [-8.86, 4.36, 40.35], [-8.22, 5.26, 38.83], [-3.05, 5.28, 38.82], [-5.64, 3.48, 38.83], [-0.46, 1.66, 38.83], [-6.29, 5.27, 38.82], [-1.12, 5.27, 38.83], [-3.7, 3.49, 38.83], [-8.87, 1.65, 38.82], [-8.22, 2.57, 37.3], [-3.05, 2.58, 37.3], [-5.63, 0.78, 37.3], [-0.46, 4.36, 37.3], [-6.29, 2.57, 37.3], [-1.12, 2.57, 37.3], [-3.7, 0.78, 37.3], [-8.87, 4.36, 37.3], [-8.22, 5.27, 35.77], [-3.05, 5.28, 35.77], [-5.63, 3.48, 35.77], [-0.46, 1.66, 35.77], [-6.29, 5.27, 35.77], [-1.12, 5.27, 35.77], [-3.7, 3.48, 35.77], [-8.87, 1.65, 35.77], [-8.22, 2.57, 34.24], [-3.05, 2.58, 34.24], [-5.63, 0.78, 34.24], [-0.46, 4.36, 34.24], [-6.29, 2.57, 34.24], [-1.12, 2.57, 34.24], [-3.7, 0.78, 34.24], [-8.87, 4.36, 34.24], [-8.22, 5.27, 32.71], [-3.05, 5.28, 32.71], [-5.63, 3.48, 32.71], [-0.46, 1.66, 32.71], [-6.29, 5.27, 32.71], [-1.12, 5.27, 32.71], [-3.7, 3.48, 32.72], [-8.87, 1.65, 32.71], [-8.22, 2.57, 31.19], [-3.05, 2.57, 31.19], [-5.63, 0.78, 31.19], [-0.46, 4.36, 31.18], [-6.29, 2.57, 31.21], [-1.12, 2.57, 31.19], [-3.69, 0.78, 31.17], [-8.86, 4.36, 31.17], [-8.22, 5.29, 29.63], [-3.05, 5.26, 29.63], [-5.64, 3.49, 29.71], [-0.46, 1.64, 29.68], [-6.28, 5.29, 29.66], [-1.12, 5.25, 29.65], [-3.7, 3.47, 29.66], [-8.87, 1.68, 29.67], [-8.25, 2.61, 28.12], [-3.07, 2.54, 28.11], [-5.63, 0.81, 28.09], [-0.46, 4.33, 28.11], [-6.33, 2.57, 28.17], [-1.16, 2.54, 28.14], [-3.69, 0.77, 28.06], [-8.87, 4.38, 28.07], [-8.11, 0.03, 26.58], [-2.98, 5.16, 26.57], [-5.58, 3.74, 26.97], [-0.4, 1.42, 26.83], [-6.31, 5.32, 26.66], [-1.13, 5.17, 26.6], [-3.82, 3.51, 26.73], [-8.98, 1.63, 26.76]], "relaxed_positions_A": [[-2.38, 0.64, 7.3], [-0.65, 2.5, 7.01], [-1.76, 3.84, 8.3], [-4.46, 1.5, 8.46], [-3.38, 3.02, 9.56], [-5.16, 4.85, 9.9], [-2.58, 2.16, 11.8], [-0.79, 0.32, 12.13], [-1.81, 4.18, 13.25], [-4.4, 1.23, 13.38], [-3.38, 5.08, 14.5], [-5.17, 3.24, 14.84], [-2.58, 0.54, 16.75], [-0.79, 2.38, 17.09], [-1.81, 3.93, 18.21], [-4.4, 1.48, 18.34], [-3.38, 3.02, 19.46], [-5.17, 4.86, 19.8], [-2.44, 2.15, 21.62], [-0.71, 0.33, 22.06], [-1.88, 4.24, 23.1], [-4.41, 1.27, 23.04], [-3.46, 5.21, 24.26], [-4.93, 3.15, 24.53], [-7.55, 0.64, 7.3], [-5.82, 2.5, 7.01], [-6.93, 3.84, 8.3], [-9.63, 1.5, 8.46], [-8.55, 3.02, 9.56], [-10.33, 4.85, 9.9], [-7.75, 2.16, 11.8], [-5.96, 0.32, 12.13], [-6.98, 4.18, 13.25], [-9.57, 1.23, 13.38], [-8.55, 5.08, 14.5], [-10.34, 3.24, 14.84], [-7.75, 0.54, 16.75], [-5.96, 2.38, 17.09], [-6.98, 3.93, 18.21], [-9.57, 1.48, 18.34], [-8.55, 3.02, 19.46], [-10.34, 4.86, 19.8], [-7.88, 2.16, 21.78], [-6.09, 0.28, 22.01], [-6.98, 4.12, 23.23], [-9.63, 1.26, 23.46], [-8.64, 4.94, 24.4], [-0.31, 3.52, 25.01], [-8.09, 2.73, 43.21], [-2.92, 2.39, 43.21], [-5.51, 1.0, 43.19], [-0.36, 4.14, 43.18], [-6.34, 2.54, 43.44], [-1.18, 2.59, 43.43], [-3.77, 0.84, 43.36], [-8.94, 4.28, 43.35], [-8.22, 5.27, 41.97], [-3.05, 5.27, 41.97], [-5.64, 3.49, 42.0], [-0.46, 1.65, 41.99], [-6.31, 5.25, 41.96], [-1.14, 5.29, 41.96], [-3.72, 3.51, 41.96], [-8.89, 1.63, 41.96], [-8.21, 2.56, 40.39], [-3.04, 2.57, 40.39], [-5.62, 0.78, 40.39], [-0.45, 4.36, 40.38], [-6.28, 2.57, 40.42], [-1.11, 2.57, 40.41], [-3.69, 0.77, 40.4], [-8.85, 4.36, 40.4], [-8.21, 5.26, 38.88], [-3.04, 5.28, 38.88], [-5.63, 3.47, 38.88], [-0.45, 1.66, 38.88], [-6.28, 5.27, 38.87], [-1.11, 5.27, 38.88], [-3.69, 3.49, 38.88], [-8.86, 1.65, 38.88], [-8.21, 2.56, 37.35], [-3.04, 2.57, 37.35], [-5.62, 0.78, 37.35], [-0.45, 4.36, 37.35], [-6.28, 2.57, 37.35], [-1.11, 2.57, 37.35], [-3.68, 0.78, 37.35], [-8.86, 4.35, 37.35], [-8.21, 5.27, 35.82], [-3.04, 5.27, 35.82], [-5.62, 3.48, 35.82], [-0.45, 1.66, 35.82], [-6.28, 5.27, 35.82], [-1.11, 5.27, 35.82], [-3.68, 3.48, 35.82], [-8.86, 1.65, 35.82], [-8.21, 2.56, 34.29], [-3.04, 2.57, 34.3], [-5.62, 0.78, 34.29], [-0.45, 4.36, 34.29], [-6.28, 2.57, 34.29], [-1.11, 2.57, 34.29], [-3.68, 0.78, 34.3], [-8.86, 4.35, 34.29], [-8.21, 5.27, 32.76], [-3.04, 5.27, 32.77], [-5.62, 3.48, 32.77], [-0.45, 1.66, 32.76], [-6.28, 5.27, 32.77], [-1.11, 5.27, 32.76], [-3.68, 3.48, 32.77], [-8.86, 1.65, 32.76], [-8.21, 2.57, 31.24], [-3.04, 2.57, 31.24], [-5.62, 0.78, 31.23], [-0.45, 4.36, 31.23], [-6.28, 2.57, 31.25], [-1.11, 2.56, 31.24], [-3.69, 0.78, 31.22], [-8.86, 4.36, 31.22], [-8.2, 5.28, 29.67], [-3.04, 5.26, 29.68], [-5.63, 3.49, 29.75], [-0.45, 1.64, 29.72], [-6.27, 5.29, 29.71], [-1.11, 5.25, 29.7], [-3.69, 3.47, 29.71], [-8.87, 1.67, 29.72], [-8.24, 2.6, 28.18], [-3.07, 2.54, 28.16], [-5.62, 0.8, 28.13], [-0.45, 4.33, 28.15], [-6.33, 2.57, 28.21], [-1.15, 2.55, 28.17], [-3.69, 0.77, 28.1], [-8.87, 4.38, 28.11], [-8.11, 0.01, 26.62], [-2.99, 5.16, 26.62], [-5.58, 3.73, 27.0], [-0.38, 1.43, 26.87], [-6.3, 5.32, 26.68], [-1.14, 5.18, 26.64], [-3.82, 3.52, 26.78], [-8.97, 1.61, 26.83]], "largest_force_eV_per_A": 0.038}, "run_times": ["structure search with the learned potential PET-MAD and D3 (144 atoms): 460 s on 16 vCPUs (AMD EPYC).", "r²SCAN+rVV10 potentials and edges of a bulk crystal in our DFT code, 2 runs (8 to 12 atoms): 7 to 9 s each on 16 vCPUs (AMD EPYC).", "HSE06 band edges of a bulk crystal in our DFT code, 2 runs (8 to 12 atoms): 6 to 13 s each on 16 vCPUs (AMD EPYC).", "r²SCAN+rVV10 relaxation of a slab in our DFT code, 3 runs (48 to 144 atoms): 40 to 570 s each on 16 vCPUs (AMD EPYC, Intel Xeon).", "r²SCAN+rVV10 single point of a slab in our DFT code, 3 runs (48 to 144 atoms): 15 to 89 s each on 16 vCPUs (AMD EPYC)."]}